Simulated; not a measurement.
{"material": "Pmc2₁ InGaN₂(110) [wurtzite (10-10)] on P4₂/m La₂Pd₂O₅(100)", "family": "junctions of semiconductors and insulators", "design": {"substrate": "La2Pd2O5", "film": "InGaN2", "fit": 1}, "method": "One abrupt interface between two stoichiometric slabs in vacuum, at 0 K, with the film strained to the substrate. Indices are on the axes of each space group's standard setting. Each crystal was relaxed beforehand in r²SCAN+rVV10 in VASP. The learned potential PET-MAD ranked its faces and endings, and with D3 chose the arrangement, and but for magnetic metals and some other magnets set the film's thinning and inner displacements and each slab's far face, which DFT holds as they are. r²SCAN+rVV10 in our DFT code (PAW, 480 eV, dipole correction) relaxed up to 6 Å on each side of the interface, and the same atoms of each slab alone, for up to three pairs of endings. The values are those of the pair with the highest work of separation less the cost of its two cuts, which is the potential's less what the bare slabs gain in DFT. Band edges are those of the unstrained bulk crystals in HSE06, plus any spin–orbit shift from r²SCAN in VASP, lined up by the atoms' potentials in each slab's middle, and followed to the interface along any field there.", "check_against_measurements": {"summary": "The valence offsets were compared with published measurements on 103 pairs, whatever face was measured, and the conduction offsets on 40, many of them derived from measured gaps. They were 0.91 and 0.93 eV off (root mean square). Half of the valence offsets were within 0.38 eV, but 19 missed by over 1 eV, and the worst by 3.9 eV. Sorted afterwards, those with a face that is said to be made neutral by a partly filled plane, or with a warning of a field, did no better than predicting no change, and those with a gap of over 6 eV were about 1.2 eV off. The work and the dipole are unchecked. About a fifth of the library was added after this comparison: most of its magnets, ordered alloys and semimetals, every crystal of over 24 atoms, and those with Pr, Nd or a noble gas.", "properties": {"valence offset": {"bar": "missed, with a mean error in a change of 0.92 eV, against a bar of 0.35 and 1.76 for predicting no change", "least_change_taken_as_resolved": "0.95 eV"}, "conduction offset": {"bar": "missed, with a mean error in a change of 0.70 eV, against a bar of 0.35 and 1.42 for predicting no change", "least_change_taken_as_resolved": "0.95 eV"}}}, "warnings": ["InGaN₂ is a small ordered cell, which stands for a crystal whose mixed atoms are usually disordered. Its gap and band edges may differ from a random one's by a few tenths of an eV.", "Nothing tests how far the two crystals would react in time, or whether this interface could be grown. Other faces, endings or oxygen contents can give very different values."], "caution": "Some of these results are doubtful; see the notes after them.", "substrate": {"formula": "La2Pd2O5", "space_group": "P4_2/m", "lattice_lengths_A": [6.678, 6.678, 5.611], "face": "(100)", "cells_in_the_ending": 1, "outer_planes_before_relaxing": "O, La at 0.7 Å, O₂ at 1.3 Å, La at 1.8 Å (the cut goes through a plane of O₂, and leaves it partly filled, with O)", "on_the_relaxed_bare_face": "each element's outermost atom lies at a depth of 0.0 Å for O, 0.7 Å for La and 2.0 Å for Pd", "hse06_gap_eV": 2.86, "r2scan_rvv10_gap_without_spin_orbit_coupling_eV": 1.48, "spin_orbit_coupling_included": true, "bare_ionisation_energy_eV": 5.47, "bare_electron_affinity_eV": 2.61}, "film": {"formula": "InGaN2", "space_group": "Pmc2_1", "lattice_lengths_A": [3.341, 5.848, 5.45], "face": "(110)", "cells_in_the_ending": 1, "outer_planes_before_relaxing": "InGaN₂, InGaN₂ at 1.0 Å, InGaN₂ at 3.0 Å", "on_the_relaxed_bare_face": "each element's outermost atom lies at a depth of 0.0 Å for N, 0.1 Å for In and 0.3 Å for Ga", "note": "The lattice lengths are the unstrained crystal's, and the bare levels the strained film's.", "hse06_gap_eV": 1.59, "r2scan_rvv10_gap_without_spin_orbit_coupling_eV": 0.82, "spin_orbit_coupling_included": true, "bare_ionisation_energy_eV": 6.0, "bare_electron_affinity_eV": 4.41}, "fit": "1 cell of InGaN₂(110) on 1 of La₂Pd₂O₅(100), with [001] along [001], in 37.5 Å² and 136 atoms; the film is strained by +3.0% and −0.9% in the plane and −0.5% along its normal", "values": {"valence_offset_eV": 0.61, "conduction_offset_eV": -0.66, "work_of_separation_J_per_m2": 1.81, "shortest_distance_across_A": 1.85, "interface_dipole_eV": 1.14, "alignment": "straddling (type I), with the lower conduction edge in InGaN₂ and the higher valence edge in InGaN₂"}, "standard_errors": {}, "definitions": {"valence_offset_eV": "The film's valence edge less the substrate's.", "conduction_offset_eV": "The film's conduction edge less the substrate's.", "work_of_separation_J_per_m2": "The energy to part the interface into two relaxed slabs, with the film still strained.", "shortest_distance_across_A": "The shortest distance between an atom of the substrate and one of the film.", "interface_dipole_eV": "How far joining raises the film's levels against the substrate's, from where a common vacuum level puts them."}, "search": ["the learned potential PET-MAD, with D3's dispersion, relaxed 32 placings, and has a work of separation of 1.80 J/m² for this one", "La₂Pd₂O₅ ends, before relaxing and in one cell of its face, in O, La at 0.7 Å, O₂ at 1.3 Å, La at 1.8 Å (the cut goes through a plane of O₂, and leaves it partly filled, with O)", "InGaN₂ ends, before relaxing and in one cell of its face, in InGaN₂, InGaN₂ at 1.0 Å, InGaN₂ at 3.0 Å", "InGaN₂'s indices are on its ordered cell's axes, and its (110) is the (10-10) face of its parent wurtzite"], "other_endings": [], "bonding": "shortest distance across 1.85 Å (Ga–O, the film's atom first); contacts within 1.17 times their covalent radii and 0.7 Å of both atoms' shortest: Ga–O 2.7 per nm² at 1.85 Å, N–La 8.0 per nm² at 2.68–3.23 Å, Ga–La 2.7 per nm² at 3.07 Å", "structure": {"cell_A": [[5.611, 0.0, 0.0], [0.0, 6.678, 0.0], [0.0, 0.0, 64.0]], "symbols": "O La O O La Pd O O Pd Pd O O Pd La O O La O O La O O La Pd Pd O O Pd O O Pd La O O La O O La O O La Pd Pd O O Pd O O Pd La O O La O O La O O La Pd Pd O O Pd O O Pd La O O La O N In Ga N N Ga In N N In Ga N N Ga In N N In Ga N N Ga In N N In Ga N N Ga In N N In Ga N N Ga In N N In Ga N N Ga In N N In Ga N N Ga In N N In Ga N N Ga In N", "substrate_atoms": 72, "positions_from_the_learned_potential_A": [[4.08, 0.41, 7.53], [5.45, 1.92, 8.23], [4.24, 3.91, 8.8], [1.42, 3.99, 8.75], [2.98, 5.96, 9.06], [2.76, 2.7, 9.52], [1.38, 1.31, 10.05], [4.14, 1.35, 10.17], [0.05, 4.63, 10.09], [5.61, 2.06, 11.4], [4.19, 5.35, 11.32], [1.47, 5.35, 11.36], [2.82, 4.0, 12.01], [2.8, 0.71, 12.3], [1.38, 2.72, 12.73], [4.26, 2.72, 12.75], [0.0, 4.92, 13.35], [4.21, 0.0, 14.06], [1.4, 0.0, 14.06], [0.0, 1.76, 14.78], [4.25, 3.97, 15.4], [1.36, 3.97, 15.4], [2.81, 5.96, 15.82], [2.81, 2.7, 16.13], [0.0, 4.61, 16.77], [1.45, 1.34, 16.77], [4.17, 1.34, 16.77], [0.0, 2.06, 18.04], [4.17, 5.34, 18.04], [1.45, 5.34, 18.04], [2.81, 3.97, 18.68], [2.81, 0.71, 18.98], [1.36, 2.7, 19.4], [4.25, 2.7, 19.4], [0.0, 4.92, 20.03], [4.21, 0.0, 20.74], [1.4, 0.0, 20.74], [0.0, 1.76, 21.46], [4.25, 3.97, 22.08], [1.36, 3.97, 22.08], [2.81, 5.96, 22.5], [2.81, 2.7, 22.81], [0.0, 4.61, 23.45], [1.45, 1.34, 23.45], [4.17, 1.34, 23.45], [0.0, 2.06, 24.72], [4.17, 5.34, 24.72], [1.45, 5.34, 24.72], [2.81, 3.97, 25.36], [2.81, 0.71, 25.66], [1.36, 2.7, 26.08], [4.25, 2.7, 26.08], [0.0, 4.92, 26.71], [4.21, 0.0, 27.42], [1.4, 0.0, 27.42], [0.0, 1.76, 28.13], [4.23, 3.97, 28.75], [1.34, 3.96, 28.76], [2.8, 5.94, 29.17], [2.8, 2.7, 29.48], [5.58, 4.64, 30.11], [1.46, 1.34, 30.17], [4.18, 1.35, 30.11], [5.59, 2.07, 31.41], [4.17, 5.38, 31.43], [1.4, 5.35, 31.35], [2.77, 4.01, 31.99], [2.71, 0.73, 32.27], [1.38, 2.76, 32.81], [4.15, 2.7, 32.64], [5.54, 4.71, 33.42], [1.56, 6.39, 33.9], [1.75, 6.08, 56.47], [5.32, 6.13, 56.37], [5.31, 2.85, 56.15], [1.49, 2.96, 56.47], [4.31, 4.39, 55.7], [2.32, 4.46, 55.66], [2.34, 1.23, 55.65], [4.52, 1.24, 55.51], [1.77, 4.42, 53.69], [5.19, 4.5, 53.63], [5.19, 1.2, 53.58], [1.53, 1.3, 53.6], [4.33, 2.74, 52.77], [2.35, 2.82, 52.72], [2.35, 6.23, 52.69], [4.56, 6.28, 52.63], [1.76, 2.78, 50.83], [5.18, 2.84, 50.79], [5.17, 6.23, 50.75], [1.54, 6.32, 50.7], [4.34, 1.09, 49.87], [2.37, 1.18, 49.83], [2.37, 4.57, 49.78], [4.57, 4.63, 49.75], [1.76, 1.14, 47.94], [5.18, 1.19, 47.91], [5.17, 4.59, 47.86], [1.54, 4.68, 47.81], [4.34, 6.13, 46.99], [2.37, 6.22, 46.94], [2.37, 2.93, 46.89], [4.57, 2.99, 46.86], [1.76, 6.17, 45.05], [5.18, 6.23, 45.02], [5.17, 2.94, 44.97], [1.54, 3.03, 44.93], [4.34, 4.48, 44.1], [2.37, 4.57, 44.05], [2.37, 1.29, 44.01], [4.57, 1.34, 43.97], [1.76, 4.53, 42.16], [5.18, 4.59, 42.13], [5.17, 1.3, 42.08], [1.54, 1.39, 42.04], [4.34, 2.84, 41.21], [2.37, 2.93, 41.17], [2.37, 6.32, 41.12], [4.57, 6.38, 41.09], [1.76, 2.86, 39.29], [5.17, 2.89, 39.23], [5.17, 6.36, 39.21], [1.53, 6.41, 39.14], [4.36, 1.17, 38.26], [2.39, 1.27, 38.3], [2.35, 4.65, 38.27], [4.55, 4.74, 38.3], [1.76, 1.23, 36.43], [5.18, 1.23, 36.19], [5.1, 4.71, 36.46], [1.5, 4.7, 36.25], [4.32, 6.13, 35.34], [2.4, 6.29, 35.54], [2.5, 2.98, 35.45], [4.6, 3.15, 35.44]], "relaxed_positions_A": [[4.08, 0.41, 7.53], [5.45, 1.92, 8.23], [4.24, 3.91, 8.8], [1.42, 3.99, 8.75], [2.98, 5.96, 9.06], [2.76, 2.7, 9.52], [1.38, 1.31, 10.05], [4.14, 1.35, 10.17], [0.05, 4.63, 10.09], [5.61, 2.06, 11.4], [4.19, 5.35, 11.32], [1.47, 5.35, 11.36], [2.82, 4.0, 12.01], [2.8, 0.71, 12.3], [1.38, 2.72, 12.73], [4.26, 2.72, 12.75], [0.0, 4.92, 13.35], [4.21, 0.0, 14.06], [1.4, 0.0, 14.06], [0.0, 1.76, 14.78], [4.25, 3.97, 15.4], [1.36, 3.97, 15.4], [2.81, 5.96, 15.82], [2.81, 2.7, 16.13], [0.0, 4.61, 16.77], [1.45, 1.34, 16.77], [4.17, 1.34, 16.77], [0.0, 2.06, 18.04], [4.17, 5.34, 18.04], [1.45, 5.34, 18.04], [2.81, 3.97, 18.68], [2.81, 0.71, 18.98], [1.36, 2.7, 19.4], [4.25, 2.7, 19.4], [0.0, 4.92, 20.03], [4.21, 0.0, 20.74], [1.4, 0.0, 20.74], [0.0, 1.76, 21.46], [4.25, 3.97, 22.08], [1.36, 3.97, 22.08], [2.81, 5.96, 22.5], [2.81, 2.7, 22.81], [0.0, 4.61, 23.45], [1.45, 1.34, 23.45], [4.17, 1.34, 23.45], [0.0, 2.06, 24.72], [4.17, 5.34, 24.72], [1.45, 5.34, 24.72], [2.81, 3.97, 25.36], [2.81, 0.71, 25.66], [1.36, 2.7, 26.08], [4.25, 2.7, 26.08], [0.0, 4.92, 26.71], [4.21, 0.0, 27.42], [1.4, 0.0, 27.42], [0.0, 1.76, 28.13], [4.23, 3.96, 28.75], [1.34, 3.96, 28.76], [2.8, 5.94, 29.17], [2.8, 2.7, 29.48], [5.59, 4.62, 30.12], [1.46, 1.34, 30.17], [4.18, 1.35, 30.11], [5.59, 2.07, 31.41], [4.17, 5.38, 31.42], [1.4, 5.35, 31.35], [2.77, 4.0, 31.99], [2.71, 0.74, 32.27], [1.38, 2.76, 32.83], [4.15, 2.69, 32.65], [5.54, 4.72, 33.42], [1.55, 6.41, 33.9], [1.75, 6.08, 56.47], [5.33, 6.13, 56.37], [5.32, 2.84, 56.15], [1.49, 2.96, 56.47], [4.31, 4.39, 55.7], [2.32, 4.46, 55.66], [2.35, 1.23, 55.65], [4.52, 1.24, 55.5], [1.77, 4.42, 53.69], [5.19, 4.49, 53.63], [5.19, 1.2, 53.58], [1.53, 1.3, 53.6], [4.33, 2.74, 52.77], [2.35, 2.82, 52.71], [2.36, 6.23, 52.69], [4.56, 6.28, 52.63], [1.76, 2.78, 50.82], [5.18, 2.84, 50.79], [5.17, 6.23, 50.74], [1.54, 6.32, 50.7], [4.34, 1.09, 49.87], [2.37, 1.18, 49.83], [2.37, 4.57, 49.78], [4.57, 4.63, 49.75], [1.76, 1.14, 47.94], [5.18, 1.19, 47.9], [5.17, 4.59, 47.86], [1.54, 4.68, 47.81], [4.34, 6.12, 46.99], [2.37, 6.21, 46.94], [2.37, 2.93, 46.89], [4.57, 2.98, 46.86], [1.76, 6.17, 45.05], [5.18, 6.23, 45.02], [5.17, 2.94, 44.97], [1.54, 3.03, 44.92], [4.34, 4.48, 44.1], [2.37, 4.57, 44.05], [2.37, 1.29, 44.0], [4.57, 1.34, 43.97], [1.76, 4.53, 42.16], [5.18, 4.58, 42.13], [5.17, 1.3, 42.08], [1.54, 1.39, 42.04], [4.34, 2.84, 41.21], [2.37, 2.93, 41.17], [2.37, 6.32, 41.12], [4.57, 6.38, 41.09], [1.76, 2.87, 39.29], [5.17, 2.89, 39.23], [5.16, 6.36, 39.21], [1.53, 6.41, 39.14], [4.36, 1.17, 38.25], [2.39, 1.28, 38.3], [2.35, 4.65, 38.26], [4.54, 4.74, 38.31], [1.76, 1.24, 36.43], [5.19, 1.23, 36.18], [5.1, 4.71, 36.46], [1.49, 4.69, 36.24], [4.32, 6.13, 35.33], [2.4, 6.29, 35.55], [2.49, 2.98, 35.43], [4.58, 3.15, 35.45]], "largest_force_eV_per_A": 0.038}, "notes_on_the_results": {"warnings": ["La₂Pd₂O₅'s bare levels, and so the dipole, are those of its partly filled plane, and may be far from a real surface's. So may the line-up, where the crystals hardly bond."]}, "run_times": ["structure search with the learned potential PET-MAD and D3 (136 atoms): 314 s on 16 vCPUs (AMD EPYC).", "r²SCAN+rVV10 potentials and edges of a bulk crystal in our DFT code, 2 runs (8 to 18 atoms): 4 to 8 s each on 16 vCPUs (AMD EPYC).", "HSE06 band edges of a bulk crystal in our DFT code, 2 runs (8 to 18 atoms): 20 to 22 s each on 16 vCPUs (AMD EPYC, Intel Xeon).", "r²SCAN+rVV10 relaxation of a slab in our DFT code, 3 runs (64 to 136 atoms): 74 to 370 s each on 16 vCPUs (AMD EPYC).", "r²SCAN+rVV10 single point of a slab in our DFT code, 3 runs (64 to 136 atoms): 50 to 281 s each on 16 vCPUs (AMD EPYC, Intel Xeon)."]}